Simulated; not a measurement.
{"material": "P-6m2 NbN(10-10) on P4₂/mnm SnO₂(110)", "family": "metals on semiconductors and insulators", "design": {"substrate": "SnO2", "film": "NbN P-6m2", "fit": 1}, "method": "One abrupt interface between two stoichiometric slabs in vacuum, at 0 K, with the film strained to the substrate. Indices are on the axes of each space group's standard setting. Each crystal was relaxed beforehand in r²SCAN+rVV10 in VASP. The learned potential PET-MAD ranked its faces and endings, and with D3 chose the arrangement, and but for magnetic metals and some other magnets set the film's thinning and inner displacements and each slab's far face, which DFT holds as they are. r²SCAN+rVV10 in our DFT code (PAW, 480 eV, dipole correction) relaxed up to 6 Å on each side of the interface, and the same atoms of each slab alone, for up to three pairs of endings. The values are those of the pair with the highest work of separation less the cost of its two cuts, which is the potential's less what the bare slabs gain in DFT. Band edges are those of the unstrained bulk crystals in HSE06, plus any spin–orbit shift from r²SCAN in VASP, lined up by the atoms' potentials in each slab's middle, and followed to the interface along any field there.", "check_against_measurements": {"summary": "The barriers were compared with published measurements on 249 pairs, whatever face was measured and with a pair's two barriers related by its measured gap, and were 0.45 eV off for electrons and 0.53 for holes (root mean square), with the largest misses on wide gaps. Their differences between two substrates under one metal beat predicting none, though for electrons only narrowly without the gaps of over 5 eV, but those between two metals on one substrate didn't: they were 0.44 eV off against 0.38, though 70% of those measured at 0.2 eV or more had the right sign. The works were compared with those of 62 pairs, mostly from liquid drops on ceramics or glass and then raised by 28% (the median by which the solid metals' calculated surface energies exceed their liquids' measured surface tensions), and were 0.76 J/m² too high on average, most of all on nitrides, SiC and diamond, and their differences were worse than predicting none (1.04 against 0.54 J/m²). The dipole is unchecked. Where two metals' barriers were calculated to differ by 0.65 eV or more, the measured difference was typically a third of that, so a ranking of metals is the calculation's, and may not hold in real contacts. The 25 electron barriers that were calculated at 0.6 eV or less, with 1.5 eV or more for holes, were 0.5 eV too low on average. About a fifth of the library was added after this comparison: most of its magnets, ordered alloys and semimetals, every crystal of over 24 atoms, and those with Pr, Nd or a noble gas. Eleven electron barriers with those metals, seven of them Cr's, were then 0.77 eV off, or 0.43 without Cr on BN, which was 2.2 eV too low. Three more were stopped unfinished.", "properties": {"electron barrier": {"bar": "missed, with an error in a change of substrate of 0.63 eV, against a bar of 0.40 and 1.31 for predicting no change", "least_change_taken_as_resolved": "0.65 eV"}, "hole barrier": {"bar": "missed, with an error in a change of substrate of 0.80 eV, against a bar of 0.40 and 1.71 for predicting no change", "least_change_taken_as_resolved": "0.8 eV"}}, "failed": {"a barrier's change between two metals on one substrate": "an error of 0.44 eV, against a bar of 0.40 and 0.38 for predicting no change", "work of separation": "an error in a change of 1.04 J/m², against a bar of 0.45 and 0.54 for predicting no change"}}, "warnings": ["Nothing tests how far the two crystals would react in time, or whether this interface could be grown. Other faces, endings or oxygen contents can give very different values."], "caution": "Some of these results are doubtful; see the notes after them.", "substrate": {"formula": "SnO2", "space_group": "P4_2/mnm", "lattice_lengths_A": [4.752, 4.752, 3.205], "face": "(110)", "cells_in_the_ending": 1, "outer_planes_before_relaxing": "O, Sn₂O₂ at 1.3 Å, O at 2.6 Å", "on_the_relaxed_bare_face": "each element's outermost atom lies at a depth of 0.0 Å for O and 1.2 Å for Sn", "hse06_gap_eV": 2.85, "r2scan_rvv10_gap_without_spin_orbit_coupling_eV": 1.75, "spin_orbit_coupling_included": true, "bare_ionisation_energy_eV": 9.12, "bare_electron_affinity_eV": 6.27}, "film": {"formula": "NbN", "space_group": "P-6m2", "lattice_lengths_A": [2.948, 2.948, 2.873], "face": "(10-10)", "cells_in_the_ending": 1, "outer_planes_before_relaxing": "N, Nb at 0.9 Å, N at 2.6 Å", "on_the_relaxed_bare_face": "each element's outermost atom lies at a depth of 0.0 Å for N and 0.6 Å for Nb", "note": "The lattice lengths are the unstrained crystal's, and the bare levels the strained film's.", "bare_work_function_eV": 5.51}, "fit": "5 cells of NbN(10-10) on 2 of SnO₂(110), with [1-21-6] along [001], in 43.1 Å² and 122 atoms; the film is strained by +2.8% and −1.0% in the plane and −0.4% along its normal", "values": {"electron_barrier_eV": 0.22, "hole_barrier_eV": 2.63, "work_of_separation_J_per_m2": 1.38, "shortest_distance_across_A": 2.07, "interface_dipole_eV": -0.98}, "standard_errors": {"electron_barrier_eV": 0.2, "hole_barrier_eV": 0.2, "interface_dipole_eV": 0.2}, "definitions": {"electron_barrier_eV": "The substrate's conduction edge less the Fermi level.", "hole_barrier_eV": "The Fermi level less the substrate's valence edge.", "work_of_separation_J_per_m2": "The energy to part the interface into two relaxed slabs, with the film still strained.", "shortest_distance_across_A": "The shortest distance between an atom of the substrate and one of the film.", "interface_dipole_eV": "How far joining raises the film's levels against the substrate's, from where a common vacuum level puts them.", "standard_errors": "Rough allowances for tied endings, a field in a slab, charge in r²SCAN's bands or a semimetal's gap on the k-mesh. They aren't statistical, and leave out the method's own error."}, "search": ["the learned potential PET-MAD, with D3's dispersion, relaxed 32 placings, and has a work of separation of 1.34 J/m² for this one", "SnO₂ ends, before relaxing and in one cell of its face, in O, Sn₂O₂ at 1.3 Å, O at 2.6 Å", "NbN ends, before relaxing and in one cell of its face, in N, Nb at 0.9 Å, N at 2.6 Å"], "other_endings": [], "bonding": "shortest distance across 2.07 Å (Nb–O, the film's atom first); contacts within 1.17 times their covalent radii and 0.7 Å of both atoms' shortest: Nb–O 4.6 per nm² at 2.07 Å, N–Sn 4.6 per nm² at 2.41 Å", "structure": {"cell_A": [[6.41, 0.0, 0.0], [0.0, 6.72, 0.0], [0.0, 0.0, 44.8]], "symbols": "O Sn Sn O O O O Sn Sn O O O O Sn Sn O O O O Sn Sn O O O O Sn Sn O O O O Sn Sn O O O O Sn Sn O O O O Sn Sn O O O O Sn Sn O O O O Sn Sn O O O O Sn Sn O O O O Sn Sn O O O Nb N Nb N Nb N Nb N Nb N Nb N Nb N Nb N Nb N Nb N Nb N Nb N Nb N Nb N Nb N Nb N Nb N Nb N Nb N Nb N Nb N Nb N Nb N Nb N Nb N", "substrate_atoms": 72, "positions_from_the_learned_potential_A": [[6.41, 0.0, 6.64], [6.41, 3.36, 8.07], [1.6, 6.72, 7.8], [1.6, 2.11, 7.81], [1.6, 4.6, 7.81], [0.0, 6.72, 9.25], [6.41, 3.36, 10.07], [6.41, 6.72, 11.3], [1.6, 3.36, 11.39], [1.6, 5.4, 11.35], [1.6, 1.31, 11.34], [0.0, 3.36, 12.64], [0.0, 0.0, 13.39], [0.0, 3.36, 14.7], [1.6, 0.0, 14.7], [1.6, 2.05, 14.7], [1.6, 4.67, 14.7], [0.0, 0.0, 16.0], [0.0, 3.36, 16.75], [0.0, 0.0, 18.06], [1.6, 3.36, 18.06], [1.6, 5.41, 18.06], [1.6, 1.31, 18.06], [0.0, 3.36, 19.36], [0.0, 0.0, 20.11], [6.39, 3.38, 21.38], [1.6, 6.72, 21.45], [1.58, 2.06, 21.49], [1.62, 4.66, 21.48], [6.37, 6.63, 22.76], [6.3, 3.43, 23.42], [0.0, 6.51, 24.83], [1.6, 3.36, 24.49], [1.75, 5.46, 24.71], [1.45, 1.27, 24.71], [0.19, 3.82, 25.84], [3.2, 0.0, 6.64], [3.2, 3.36, 8.07], [4.81, 6.72, 7.8], [4.81, 2.11, 7.81], [4.81, 4.6, 7.81], [3.21, 6.72, 9.25], [3.2, 3.36, 10.07], [3.2, 6.72, 11.3], [4.81, 3.36, 11.39], [4.81, 5.4, 11.35], [4.81, 1.31, 11.34], [3.2, 3.36, 12.64], [3.2, 0.0, 13.39], [3.2, 3.36, 14.7], [4.81, 0.0, 14.7], [4.81, 2.05, 14.7], [4.81, 4.67, 14.7], [3.2, 0.0, 16.0], [3.2, 3.36, 16.75], [3.2, 0.0, 18.06], [4.81, 3.36, 18.06], [4.81, 5.41, 18.06], [4.81, 1.31, 18.06], [3.2, 3.36, 19.36], [3.2, 0.0, 20.11], [3.22, 3.34, 21.38], [4.81, 0.0, 21.4], [4.83, 2.05, 21.37], [4.79, 4.67, 21.37], [3.24, 0.09, 22.76], [3.31, 3.3, 23.42], [3.2, 0.21, 24.83], [4.81, 3.36, 24.9], [4.63, 5.43, 24.96], [4.98, 1.3, 24.96], [3.02, 2.91, 25.84], [4.17, 5.38, 38.16], [2.24, 4.71, 37.34], [3.53, 4.04, 35.66], [1.6, 3.37, 34.8], [4.17, 5.38, 33.1], [2.25, 4.71, 32.26], [3.53, 4.03, 30.54], [1.6, 3.36, 29.73], [2.86, 2.7, 27.86], [2.27, 4.78, 27.46], [5.45, 1.35, 38.16], [3.53, 0.68, 37.34], [4.81, 0.01, 35.66], [2.89, 6.05, 34.8], [5.45, 1.35, 33.1], [3.53, 0.68, 32.26], [4.81, 0.0, 30.55], [2.9, 6.06, 29.75], [4.16, 5.36, 27.97], [3.48, 0.57, 27.2], [0.32, 4.04, 38.16], [4.81, 3.37, 37.34], [6.09, 2.69, 35.66], [4.17, 2.02, 34.8], [0.32, 4.04, 33.1], [4.81, 3.37, 32.26], [6.09, 2.69, 30.54], [4.16, 2.01, 29.7], [5.46, 1.37, 27.97], [4.81, 3.36, 27.39], [1.6, 0.01, 38.16], [6.09, 6.05, 37.34], [0.96, 5.38, 35.66], [5.45, 4.71, 34.8], [1.6, 0.01, 33.1], [6.09, 6.06, 32.26], [0.97, 5.37, 30.56], [5.46, 4.72, 29.7], [0.34, 4.02, 27.86], [6.14, 6.16, 27.2], [2.88, 2.7, 38.16], [0.96, 2.02, 37.34], [2.24, 1.35, 35.66], [0.32, 0.68, 34.8], [2.89, 2.69, 33.1], [0.97, 2.02, 32.26], [2.25, 1.36, 30.56], [0.31, 0.67, 29.75], [1.6, 0.0, 28.05], [0.93, 1.95, 27.46]], "relaxed_positions_A": [[6.41, 0.0, 6.64], [6.41, 3.36, 8.07], [1.6, 6.72, 7.8], [1.6, 2.11, 7.81], [1.6, 4.6, 7.81], [0.0, 6.72, 9.25], [6.41, 3.36, 10.07], [6.41, 6.72, 11.3], [1.6, 3.36, 11.39], [1.6, 5.4, 11.35], [1.6, 1.31, 11.34], [0.0, 3.36, 12.64], [0.0, 0.0, 13.39], [0.0, 3.36, 14.7], [1.6, 0.0, 14.7], [1.6, 2.05, 14.7], [1.6, 4.67, 14.7], [0.0, 0.0, 16.0], [0.0, 3.36, 16.75], [0.0, 0.0, 18.06], [1.6, 3.36, 18.06], [1.6, 5.41, 18.06], [1.6, 1.31, 18.06], [0.0, 3.36, 19.36], [0.0, 0.0, 20.11], [6.39, 3.38, 21.39], [1.6, 6.72, 21.46], [1.58, 2.06, 21.46], [1.62, 4.66, 21.46], [6.37, 6.62, 22.76], [6.31, 3.41, 23.41], [0.01, 6.5, 24.84], [1.6, 3.36, 24.51], [1.76, 5.46, 24.69], [1.45, 1.26, 24.69], [0.18, 3.82, 25.83], [3.2, 0.0, 6.64], [3.2, 3.36, 8.07], [4.81, 6.72, 7.8], [4.81, 2.11, 7.81], [4.81, 4.6, 7.81], [3.21, 6.72, 9.25], [3.2, 3.36, 10.07], [3.2, 6.72, 11.3], [4.81, 3.36, 11.39], [4.81, 5.4, 11.35], [4.81, 1.31, 11.34], [3.2, 3.36, 12.64], [3.2, 0.0, 13.39], [3.2, 3.36, 14.7], [4.81, 0.0, 14.7], [4.81, 2.05, 14.7], [4.81, 4.67, 14.7], [3.2, 0.0, 16.0], [3.2, 3.36, 16.75], [3.2, 0.0, 18.06], [4.81, 3.36, 18.06], [4.81, 5.41, 18.06], [4.81, 1.31, 18.06], [3.2, 3.36, 19.36], [3.2, 0.0, 20.11], [3.22, 3.34, 21.39], [4.81, 0.0, 21.41], [4.83, 2.05, 21.35], [4.79, 4.67, 21.35], [3.25, 0.1, 22.76], [3.31, 3.31, 23.41], [3.2, 0.22, 24.84], [4.81, 3.36, 24.91], [4.63, 5.43, 24.99], [4.99, 1.29, 24.99], [3.03, 2.9, 25.83], [4.16, 5.38, 38.15], [2.24, 4.71, 37.34], [3.52, 4.03, 35.65], [1.6, 3.36, 34.79], [4.17, 5.38, 33.1], [2.24, 4.71, 32.25], [3.53, 4.03, 30.54], [1.6, 3.36, 29.72], [2.87, 2.71, 27.89], [2.27, 4.76, 27.48], [5.45, 1.35, 38.15], [3.52, 0.67, 37.34], [4.81, 0.0, 35.65], [2.88, 6.05, 34.79], [5.45, 1.35, 33.1], [3.53, 0.67, 32.25], [4.81, 0.0, 30.54], [2.9, 6.06, 29.73], [4.15, 5.36, 27.95], [3.46, 0.57, 27.21], [0.32, 4.04, 38.15], [4.81, 3.36, 37.34], [6.09, 2.69, 35.65], [4.16, 2.02, 34.79], [0.32, 4.03, 33.1], [4.81, 3.36, 32.25], [6.09, 2.69, 30.54], [4.16, 2.0, 29.69], [5.46, 1.37, 27.95], [4.81, 3.36, 27.42], [1.6, 0.0, 38.15], [6.09, 6.05, 37.34], [0.96, 5.38, 35.65], [5.45, 4.71, 34.79], [1.6, 0.0, 33.1], [6.09, 6.05, 32.25], [0.96, 5.37, 30.56], [5.46, 4.72, 29.69], [0.34, 4.02, 27.89], [6.16, 6.16, 27.21], [2.88, 2.69, 38.15], [0.96, 2.02, 37.34], [2.24, 1.35, 35.65], [0.32, 0.67, 34.79], [2.88, 2.69, 33.1], [0.96, 2.02, 32.25], [2.25, 1.35, 30.56], [0.31, 0.67, 29.73], [1.6, 0.0, 28.03], [0.93, 1.97, 27.48]], "largest_force_eV_per_A": 0.026}, "notes_on_the_results": {"known_limit": "Against measurements of liquid metals on crystals with a gap, this method's works of separation did worse than predicting no change. They are those of ideal, clean faces, and can be many times the measured ones, above all on diamond, SiC and nitrides. ", "warnings": ["The Fermi level has reached r²SCAN's own conduction band, whose carriers hold it back, so the barriers are less sure. The edges are read just behind the relaxed atoms."]}, "run_times": ["structure search with the learned potential PET-MAD and D3 (122 atoms): 215 s on 16 vCPUs (Intel Xeon).", "r²SCAN+rVV10 potentials and edges of a bulk crystal in our DFT code (6 atoms): 6 s on 16 vCPUs (Intel Xeon).", "HSE06 band edges of a bulk crystal in our DFT code (6 atoms): 5 s on 16 vCPUs (AMD EPYC).", "r²SCAN+rVV10 relaxation of a slab in our DFT code, 3 runs (50 to 122 atoms): 55 to 905 s each on 16 vCPUs (Intel Xeon).", "r²SCAN+rVV10 single point of a slab in our DFT code, 3 runs (50 to 122 atoms): 83 to 587 s each on 16 vCPUs (AMD EPYC, Intel Xeon)."]}